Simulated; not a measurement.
{"material": "Ia-3 In₂O₃(110) on Fm-3m K₂S(110)", "family": "junctions of semiconductors and insulators", "design": {"substrate": "K2S", "film": "In2O3", "fit": 1}, "method": "One abrupt interface between two stoichiometric slabs in vacuum, at 0 K, with the film strained to the substrate. Indices are on the axes of each space group's standard setting. Each crystal was relaxed beforehand in r²SCAN+rVV10 in VASP. The learned potential PET-MAD ranked its faces and endings, and with D3 chose the arrangement, and but for magnetic metals and some other magnets set the film's thinning and inner displacements and each slab's far face, which DFT holds as they are. r²SCAN+rVV10 in our DFT code (PAW, 480 eV, dipole correction) relaxed up to 6 Å on each side of the interface, and the same atoms of each slab alone, for up to three pairs of endings. The values are those of the pair with the highest work of separation less the cost of its two cuts, which is the potential's less what the bare slabs gain in DFT. Band edges are those of the unstrained bulk crystals in HSE06, plus any spin–orbit shift from r²SCAN in VASP, lined up by the atoms' potentials in each slab's middle, and followed to the interface along any field there.", "check_against_measurements": {"summary": "The valence offsets were compared with published measurements on 103 pairs, whatever face was measured, and the conduction offsets on 40, many of them derived from measured gaps. They were 0.91 and 0.93 eV off (root mean square). Half of the valence offsets were within 0.38 eV, but 19 missed by over 1 eV, and the worst by 3.9 eV. Sorted afterwards, those with a face that is said to be made neutral by a partly filled plane, or with a warning of a field, did no better than predicting no change, and those with a gap of over 6 eV were about 1.2 eV off. The work and the dipole are unchecked. About a fifth of the library was added after this comparison: most of its magnets, ordered alloys and semimetals, every crystal of over 24 atoms, and those with Pr, Nd or a noble gas.", "properties": {"valence offset": {"bar": "missed, with a mean error in a change of 0.92 eV, against a bar of 0.35 and 1.76 for predicting no change", "least_change_taken_as_resolved": "0.95 eV"}, "conduction offset": {"bar": "missed, with a mean error in a change of 0.70 eV, against a bar of 0.35 and 1.42 for predicting no change", "least_change_taken_as_resolved": "0.95 eV"}}}, "known_limit": "Our DFT code often warns that a k-mesh, which is shifted off Γ, lacks the crystal's symmetry. For 107 bulk crystals with that warning, the HSE06 gaps were within 0.1 eV of VASP's. Its effect on the slabs is untested.", "warnings": ["Only those faces of In₂O₃ that have small cells were tried, so it may have one of lower energy.", "Nothing tests how far the two crystals would react in time, or whether this interface could be grown. Other faces, endings or oxygen contents can give very different values."], "substrate": {"formula": "K2S", "space_group": "Fm-3m", "lattice_lengths_A": [7.365, 7.365, 7.365], "face": "(110)", "cells_in_the_ending": 1, "outer_planes_before_relaxing": "K₂S, K₂S at 2.6 Å", "on_the_relaxed_bare_face": "each element's outermost atom lies at a depth of 0.0 Å for K and 0.2 Å for S", "hse06_gap_eV": 3.36, "r2scan_rvv10_gap_without_spin_orbit_coupling_eV": 2.68, "spin_orbit_coupling_included": false, "bare_ionisation_energy_eV": 4.56, "bare_electron_affinity_eV": 1.2}, "film": {"formula": "In2O3", "space_group": "Ia-3", "lattice_lengths_A": [10.15, 10.15, 10.15], "face": "(110)", "cells_in_the_ending": 1, "outer_planes_before_relaxing": "In₃O₃, InO₃ at 0.4 Å, InO₃ at 1.8 Å, In₃O₂ at 2.1 Å", "on_the_relaxed_bare_face": "each element's outermost atom lies at a depth of 0.0 Å for O and 0.3 Å for In", "note": "The lattice lengths are the unstrained crystal's, and the bare levels the strained film's.", "hse06_gap_eV": 2.6, "r2scan_rvv10_gap_without_spin_orbit_coupling_eV": 1.61, "spin_orbit_coupling_included": true, "bare_ionisation_energy_eV": 7.13, "bare_electron_affinity_eV": 4.53}, "fit": "1 cell of In₂O₃(110) on 2 of K₂S(110), with [1-11] along [1-1-2], in 76.7 Å² and 162 atoms; the film is strained by +2.6% and +2.6% in the plane and −2.2% along its normal", "values": {"valence_offset_eV": -1.06, "conduction_offset_eV": -1.81, "work_of_separation_J_per_m2": 1.3, "shortest_distance_across_A": 2.45, "interface_dipole_eV": 1.51, "alignment": "staggered (type II), with the lower conduction edge in In₂O₃ and the higher valence edge in K₂S"}, "standard_errors": {"work_of_separation_J_per_m2": 0.01, "interface_dipole_eV": 0.02}, "definitions": {"valence_offset_eV": "The film's valence edge less the substrate's.", "conduction_offset_eV": "The film's conduction edge less the substrate's.", "work_of_separation_J_per_m2": "The energy to part the interface into two relaxed slabs, with the film still strained.", "shortest_distance_across_A": "The shortest distance between an atom of the substrate and one of the film.", "interface_dipole_eV": "How far joining raises the film's levels against the substrate's, from where a common vacuum level puts them.", "standard_errors": "Rough allowances for tied endings, a field in a slab, charge in r²SCAN's bands or a semimetal's gap on the k-mesh. They aren't statistical, and leave out the method's own error."}, "search": ["the learned potential PET-MAD, with D3's dispersion, relaxed 32 placings of 2 pairs of endings, and has a work of separation of 1.35 J/m² for this one", "K₂S ends, before relaxing and in one cell of its face, in K₂S, K₂S at 2.6 Å", "In₂O₃ ends, before relaxing and in one cell of its face, in In₃O₃, InO₃ at 0.4 Å, InO₃ at 1.8 Å, In₃O₂ at 2.1 Å"], "other_endings": ["in the same DFT with In₂O₃ ending in InO₃, In₃O₂ at 0.4 Å, O at 0.6 Å, In₃O₃ at 2.0 Å, which ranks 0.02 J/m² behind: valence offset −1.07 eV, conduction offset −1.82 eV, dipole +1.55 eV and work of separation 1.28 J/m², with a bare ionisation energy of 7.18 eV for In₂O₃ and In–S nearest across (its joined cell's furthest atom, of In, moved 0.46 Å)", "another pair of endings ties with the first, in this ranking or in the potential's alone, so its values could have come first"], "bonding": "shortest distance across 2.45 Å (In–S, the film's atom first); contacts within 1.17 times their covalent radii and 0.7 Å of both atoms' shortest: In–S 2.6 per nm² at 2.45–2.54 Å, O–K 7.8 per nm² at 2.49–2.77 Å", "structure": {"cell_A": [[5.208, 7.365, 0.0], [-5.208, 7.365, 0.0], [0.0, 0.0, 51.2]], "symbols": "K K S K K S K K S K K S K K S K K S K K S K K S K K S K K S K K S K K S K K S K K S O O In O In In O In O O In O O O In In O O O In O O In O In In O In O O In O O O In In O O O In O O In O In In O In O O In O O O In In O O O In O O In O In In O In O O In O O O In In O O O In O O In O In In O In O O In O O O In In O O O In O O In O In In O In O O In O O O In In O O O In", "substrate_atoms": 42, "positions_from_the_learned_potential_A": [[-2.61, 9.08, 6.89], [2.6, 5.66, 6.89], [5.2, 7.36, 7.06], [-0.0, 5.51, 9.52], [-0.0, 1.86, 9.52], [2.6, 3.68, 9.4], [-2.6, 9.21, 12.07], [2.6, 5.52, 12.07], [0.0, 0.0, 12.07], [0.0, 5.52, 14.67], [0.0, 1.84, 14.67], [2.6, 3.68, 14.67], [-2.6, 9.21, 17.28], [2.6, 5.52, 17.28], [0.0, 0.0, 17.28], [0.0, 5.43, 19.8], [-0.02, 1.92, 19.84], [-2.59, 11.05, 19.82], [-2.54, 9.16, 22.4], [2.69, 5.48, 22.62], [-5.15, 7.43, 22.3], [2.6, 9.08, 6.89], [-2.61, 5.66, 6.89], [-0.0, 7.36, 7.06], [-0.0, 12.87, 9.52], [-0.0, 9.23, 9.52], [2.6, 11.05, 9.4], [2.6, 9.21, 12.07], [-2.6, 5.52, 12.07], [0.0, 7.37, 12.07], [-0.0, 12.89, 14.67], [-0.0, 9.21, 14.67], [-2.6, 3.68, 14.67], [2.6, 9.21, 17.28], [-2.6, 5.52, 17.28], [0.0, 7.37, 17.28], [-0.0, 12.84, 19.86], [0.03, 9.23, 19.83], [2.58, 11.04, 19.87], [2.6, 9.14, 22.69], [-2.67, 5.5, 22.59], [-0.07, 7.26, 22.14], [1.52, 7.16, 44.31], [1.56, 3.73, 44.24], [-2.25, 9.51, 43.98], [2.21, 10.88, 44.04], [-2.37, 5.49, 43.9], [2.83, 5.49, 43.88], [-1.6, 7.47, 44.04], [2.78, 8.81, 43.73], [4.19, 7.17, 43.78], [-0.95, 11.13, 43.82], [0.21, 7.09, 42.61], [-3.89, 5.74, 42.46], [-3.45, 9.06, 42.36], [-0.95, 5.19, 42.37], [0.56, 3.63, 42.29], [0.61, 11.01, 42.38], [-1.0, 2.12, 42.16], [1.75, 5.53, 42.03], [1.3, 8.93, 42.13], [-5.03, 7.56, 42.07], [-1.01, 10.87, 40.88], [-0.97, 7.49, 40.83], [-2.42, 5.75, 40.73], [3.8, 7.16, 40.58], [-2.4, 9.15, 40.49], [2.81, 9.18, 40.53], [1.82, 11.18, 40.5], [2.85, 5.2, 40.28], [1.41, 3.44, 40.25], [-3.77, 7.4, 40.22], [0.21, 10.74, 39.01], [-0.92, 2.08, 38.95], [-1.36, 5.42, 38.96], [1.44, 8.83, 38.87], [-0.1, 7.32, 38.79], [5.06, 7.32, 38.79], [1.44, 5.8, 38.7], [-1.36, 9.21, 38.62], [-0.92, 12.56, 38.62], [0.21, 3.9, 38.56], [-3.76, 7.19, 37.35], [1.4, 11.17, 37.29], [2.85, 9.42, 37.26], [1.83, 3.47, 37.09], [2.83, 5.48, 37.03], [-2.38, 5.48, 37.03], [3.82, 7.48, 36.97], [-2.41, 8.9, 36.8], [-0.96, 7.14, 36.77], [-1.01, 3.76, 36.72], [-4.98, 7.06, 35.5], [1.36, 5.75, 35.44], [1.8, 9.1, 35.45], [-1.0, 12.51, 35.36], [0.55, 11.0, 35.28], [0.59, 3.63, 35.28], [-1.0, 9.49, 35.19], [-3.41, 5.54, 35.11], [-3.84, 8.88, 35.11], [0.23, 7.58, 35.05], [-1.01, 3.51, 33.84], [4.25, 7.5, 33.78], [2.8, 5.73, 33.75], [-1.38, 7.15, 33.58], [2.83, 9.16, 33.52], [-2.38, 9.16, 33.52], [1.82, 3.8, 33.46], [-2.36, 5.22, 33.29], [1.4, 10.82, 33.26], [1.45, 7.44, 33.21], [0.21, 3.38, 31.99], [-0.92, 9.44, 31.93], [-1.36, 12.78, 31.94], [-3.77, 8.83, 31.85], [5.1, 7.32, 31.77], [-0.14, 7.32, 31.77], [-3.77, 5.8, 31.68], [3.85, 9.21, 31.6], [-0.92, 5.2, 31.6], [0.21, 11.26, 31.54], [1.45, 7.19, 30.33], [1.4, 3.81, 30.27], [-2.35, 9.42, 30.24], [1.83, 10.84, 30.08], [-2.38, 5.48, 30.01], [2.83, 5.48, 30.01], [-1.39, 7.48, 29.95], [2.8, 8.9, 29.78], [4.25, 7.14, 29.75], [-1.01, 11.12, 29.7], [0.23, 7.05, 28.48], [-3.86, 5.78, 28.42], [-3.44, 9.05, 28.45], [-1.01, 5.13, 28.33], [0.54, 3.62, 28.34], [0.59, 11.0, 28.3], [-1.02, 2.11, 28.13], [1.81, 5.55, 28.1], [1.36, 8.89, 28.1], [-5.02, 7.58, 28.03], [-1.09, 10.88, 26.95], [-1.0, 7.46, 26.79], [-2.46, 5.76, 26.73], [3.77, 7.2, 26.49], [-2.41, 9.12, 26.55], [2.78, 9.2, 26.44], [1.8, 11.19, 26.46], [2.85, 5.22, 26.26], [1.4, 3.41, 26.36], [-3.8, 7.43, 26.11], [0.07, 10.65, 25.17], [-0.93, 2.16, 24.83], [-1.49, 5.48, 24.85], [1.3, 8.93, 24.91], [-0.16, 7.36, 24.71], [5.02, 7.33, 24.76], [1.31, 5.67, 24.82], [-1.47, 9.23, 24.64], [-0.75, 12.52, 24.65], [-0.04, 4.03, 25.02]], "relaxed_positions_A": [[-2.61, 9.08, 6.89], [2.6, 5.66, 6.89], [5.2, 7.36, 7.06], [-0.0, 5.51, 9.52], [-0.0, 1.86, 9.52], [2.6, 3.68, 9.4], [-2.6, 9.21, 12.07], [2.6, 5.52, 12.07], [0.0, 0.0, 12.07], [0.0, 5.52, 14.67], [0.0, 1.84, 14.67], [2.6, 3.68, 14.67], [-2.6, 9.21, 17.28], [2.6, 5.52, 17.28], [0.0, 0.0, 17.28], [-0.0, 5.44, 19.79], [-0.02, 1.91, 19.84], [-2.59, 11.05, 19.86], [-2.54, 9.18, 22.42], [2.67, 5.5, 22.62], [-5.16, 7.44, 22.33], [2.6, 9.08, 6.89], [-2.61, 5.66, 6.89], [-0.0, 7.36, 7.06], [-0.0, 12.87, 9.52], [-0.0, 9.23, 9.52], [2.6, 11.05, 9.4], [2.6, 9.21, 12.07], [-2.6, 5.52, 12.07], [0.0, 7.37, 12.07], [0.0, 12.89, 14.67], [0.0, 9.21, 14.67], [-2.6, 3.68, 14.67], [2.6, 9.21, 17.28], [-2.6, 5.52, 17.28], [0.0, 7.37, 17.28], [-0.01, 12.85, 19.85], [0.02, 9.23, 19.82], [2.58, 11.04, 19.92], [2.6, 9.16, 22.69], [-2.66, 5.5, 22.59], [-0.05, 7.27, 22.16], [1.52, 7.16, 44.32], [1.56, 3.73, 44.25], [-2.25, 9.51, 43.99], [2.21, 10.88, 44.05], [-2.36, 5.48, 43.9], [2.84, 5.49, 43.89], [-1.59, 7.47, 44.04], [2.79, 8.81, 43.74], [4.19, 7.17, 43.79], [-0.94, 11.13, 43.83], [0.22, 7.09, 42.62], [-3.88, 5.74, 42.46], [-3.45, 9.06, 42.36], [-0.95, 5.19, 42.37], [0.57, 3.62, 42.3], [0.61, 11.01, 42.39], [-0.99, 2.12, 42.17], [1.75, 5.53, 42.04], [1.31, 8.93, 42.14], [-5.03, 7.56, 42.08], [-1.0, 10.87, 40.89], [-0.97, 7.49, 40.83], [-2.42, 5.74, 40.74], [3.8, 7.16, 40.59], [-2.39, 9.14, 40.5], [2.82, 9.18, 40.53], [1.83, 11.17, 40.5], [2.86, 5.2, 40.29], [1.41, 3.44, 40.26], [-3.77, 7.4, 40.22], [0.22, 10.74, 39.02], [-0.92, 2.08, 38.96], [-1.35, 5.41, 38.96], [1.45, 8.83, 38.88], [-0.1, 7.32, 38.79], [5.07, 7.32, 38.79], [1.44, 5.8, 38.71], [-1.36, 9.21, 38.62], [-0.91, 12.56, 38.63], [0.22, 3.89, 38.57], [-3.75, 7.19, 37.36], [1.41, 11.17, 37.3], [2.86, 9.42, 37.27], [1.83, 3.47, 37.1], [2.83, 5.48, 37.04], [-2.38, 5.48, 37.04], [3.83, 7.48, 36.98], [-2.41, 8.9, 36.81], [-0.95, 7.14, 36.78], [-1.0, 3.76, 36.72], [-4.97, 7.06, 35.51], [1.37, 5.75, 35.45], [1.81, 9.1, 35.45], [-0.99, 12.51, 35.37], [0.55, 11.0, 35.28], [0.59, 3.63, 35.28], [-1.0, 9.49, 35.2], [-3.4, 5.53, 35.11], [-3.84, 8.88, 35.12], [0.24, 7.58, 35.06], [-1.0, 3.51, 33.84], [4.25, 7.49, 33.79], [2.8, 5.73, 33.76], [-1.38, 7.15, 33.59], [2.83, 9.16, 33.53], [-2.38, 9.16, 33.53], [1.83, 3.8, 33.47], [-2.35, 5.22, 33.3], [1.41, 10.82, 33.27], [1.46, 7.44, 33.22], [0.22, 3.37, 32.0], [-0.92, 9.44, 31.94], [-1.35, 12.78, 31.94], [-3.76, 8.83, 31.86], [5.11, 7.32, 31.78], [-0.14, 7.32, 31.78], [-3.77, 5.8, 31.69], [3.85, 9.21, 31.61], [-0.91, 5.2, 31.61], [0.22, 11.26, 31.55], [1.46, 7.19, 30.34], [1.41, 3.81, 30.28], [-2.35, 9.42, 30.25], [1.83, 10.84, 30.08], [-2.38, 5.48, 30.02], [2.83, 5.48, 30.02], [-1.38, 7.48, 29.96], [2.8, 8.9, 29.79], [4.26, 7.14, 29.76], [-1.0, 11.12, 29.7], [0.24, 7.05, 28.48], [-3.85, 5.78, 28.43], [-3.44, 9.04, 28.47], [-1.0, 5.12, 28.35], [0.54, 3.62, 28.34], [0.6, 11.0, 28.3], [-1.02, 2.11, 28.15], [1.81, 5.54, 28.11], [1.36, 8.89, 28.11], [-5.02, 7.58, 28.03], [-1.08, 10.87, 26.96], [-1.0, 7.46, 26.8], [-2.45, 5.76, 26.74], [3.77, 7.2, 26.5], [-2.41, 9.11, 26.56], [2.79, 9.2, 26.45], [1.8, 11.19, 26.48], [2.85, 5.21, 26.27], [1.4, 3.4, 26.38], [-3.8, 7.43, 26.12], [0.07, 10.64, 25.19], [-0.93, 2.17, 24.86], [-1.5, 5.49, 24.87], [1.3, 8.93, 24.94], [-0.16, 7.36, 24.7], [5.02, 7.32, 24.76], [1.31, 5.68, 24.85], [-1.47, 9.22, 24.66], [-0.75, 12.51, 24.67], [-0.04, 4.03, 25.04]], "largest_force_eV_per_A": 0.035}, "run_times": ["structure search with the learned potential PET-MAD and D3 (162 atoms): 440 s on 16 vCPUs (AMD EPYC).", "r²SCAN+rVV10 potentials and edges of a bulk crystal in our DFT code, 2 runs (3 to 40 atoms): 11 to 42 s each on 16 vCPUs (AMD EPYC, Intel Xeon).", "HSE06 band edges of a bulk crystal in our DFT code (3 atoms): 8 s on 16 vCPUs (AMD EPYC).", "HSE06 band edges of a bulk crystal in our DFT code (40 atoms): 15 s on 60 vCPUs (AMD EPYC).", "r²SCAN+rVV10 relaxation of a slab in our DFT code, 5 runs (42 to 162 atoms): 27 to 321 s each on 16 vCPUs (AMD EPYC, Intel Xeon).", "r²SCAN+rVV10 single point of a slab in our DFT code (162 atoms): 249 s on 60 vCPUs (AMD EPYC).", "r²SCAN+rVV10 single point of a slab in our DFT code, 4 runs (42 to 162 atoms): 41 to 333 s each on 16 vCPUs (AMD EPYC)."]}